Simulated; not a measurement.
{"formula": "La5Al2As", "space_group": "I4/mcm", "property": "orbital make-up of the electronic states", "method": {"name": "r²SCAN, with Löwdin's projections of the states", "program": "our DFT code", "known_error": "In our tests on 61 crystals, our DFT code and VASP agreed within 0.05 eV on a centre and 1 point on a share nine times in ten, but another choice of orbitals often changes a share by 10 to 60% of itself, and typically moves a centre by 0.1 eV, or by 0.3 for an early metal's d and 0.7 for a metal's p."}, "notes": ["Our DFT code projects the states on free atoms' orbitals, made orthogonal by Löwdin's method, and our own script averages over energy, so counts and shares are approximate.", "A shell's centre is the mean energy of the middle 80% of its filled states, over all its element's atoms, and its marks are the means around their 10% and 90% points. Its count includes its share of the bonds, so a formally empty shell has one too.", "Energies are from the Fermi level, and states are counted down to −12 eV, or −17 for La 5d, Al 3p, As 4s and As 4p. A shell may have gaps between its marks, so its centre is a mean and needn't be a level. Weight in a distant band can pull a mark far out, and the centre too.", "Densities of states are of both spins, and are converged to about 5%, except beside narrow peaks and in dips. Those at the Fermi level are averaged over about 0.1 eV, so beside a steep edge they take in its tail.", "The rest of the states lies in shells that aren't named, such as most elements' outer s, or in no orbital, as between the atoms. Most metals' empty p shells aren't projected on, so their neighbours' counts and shares take in part of that weight.", "The d shell of La is wide enough to take in part of the neighbours' states, so its weight in the filled states and at the Fermi level can be too high.", "The f shell of La is empty in the free atom, so its count is mixed in from other states, and its weight in the filled states and at the Fermi level depends much on the projection."], "caution": "The crystal's structure or ground state is in some doubt; see the notes after the results.", "values": {"filled_shells": {"La 5d": {"electrons_per_atom": 2.2, "centre_eV": -1.54, "lower_mark_eV": -4.4, "upper_mark_eV": -0.2}, "La 4f": {"electrons_per_atom": 0.1, "centre_eV": -1.09, "lower_mark_eV": -3.2, "upper_mark_eV": -0.2}, "Al 3p": {"electrons_per_atom": 2.1, "centre_eV": -1.34, "lower_mark_eV": -3.4, "upper_mark_eV": -0.4}, "As 4s": {"electrons_per_atom": 1.6, "centre_eV": -10.68, "lower_mark_eV": -10.8, "upper_mark_eV": -10.4}, "As 4p": {"electrons_per_atom": 3.7, "centre_eV": -2.82, "lower_mark_eV": -3.3, "upper_mark_eV": -1.7}}, "states_at_the_fermi_level_per_eV_per_atom": 0.88, "mean_states_per_eV_per_atom_in_ranges_from_the_fermi_level": {"−1.5 to 0 eV": 0.87, "−0.3 to 0 eV": 0.8, "0 to 0.3 eV": 0.97, "0 to 1.5 eV": 1.19}, "shares_at_the_fermi_level_percent": {"La 5d": 74, "Al 3p": 9, "La 4f": 8, "As 4p": 1, "the rest": 8}, "states_at_the_fermi_level_per_eV_per_atom_of_its_element": {"La 5d": 1.04, "La 4f": 0.11, "Al 3p": 0.33, "As 4s": 0.008, "As 4p": 0.092}}, "structure": {"cell": {"a": 8.584, "c": 12.818}, "sites": [["La", "4c", 0, 0, 0], ["La", "16l", 0.172, 0.672, 0.1542], ["Al", "8h", 0.3809, 0.8809, 0], ["As", "4a", 0, 0, 0.25]], "relaxed_in": "r²SCAN", "starting_structure": "a guess, made by putting other elements into a known structure and scaling its cell"}, "ground_state": {"method": "r²SCAN", "program": "our DFT code", "energy_above_hull_meV_per_atom": 76, "magnetic_order": "ferromagnetic", "kind_of_order_is_decided_in_this_method": false}, "notes_on_the_results": {"notes": ["Within 1.5 eV of the Fermi level the density of states, per eV and atom and averaged over about 0.1 eV, is highest (2.34) at the upper end of that range. Within 1.5 eV of the Fermi level it is lowest (0.71) at −1.40 eV.", "The remaining notes are on the crystal's structure and ground state.", "The magnetic order is undecided, since the lowest states are too close to rank with confidence. DFT often gives a metal weak moments that the real one lacks, so this one's may not be real."]}, "run_times": {"this_property": ["Our DFT code, r²SCAN single point with density of states, 4 runs (16 atoms, 10×10×10 k-mesh for the density of states, spin-polarised): from 79 s (6×6×6 k-mesh) to 6.1 min (9×9×9 k-mesh) on 16 vCPUs, summing to 14 min."]}}